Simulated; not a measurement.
{"series": "Pd at the Σ5 (210)[001] symmetric tilt boundary of fcc metals", "what_changes": "the host", "about": "These values are gathered from the members' own records, and the series may have further members that aren't given here. A pair of members is compared in the methods that have both. The methods disagree on it if two put it in opposite orders, each by more than any stated margin, and it's otherwise too close to tell if one is within that margin. Signs are counted likewise. A percentage is null where the mean size is within the margin. Agreement between methods doesn't show that they're right.", "quantities": [{"quantity": "segregation energy, in eV: the guest's lowest form at the boundary less its lowest in the bulk, so negative where it's bound", "methods_and_checks": ["r²SCAN relaxations, from a learned potential's search, with the other methods as single points on those structures, scaled to their own lattices. They're at 0 K, with one guest in a small periodic cell. In our tests on 14 cases in metals, twice the area moved the lowest segregation energy by 0.04 eV on average (6% of the mean size, and at most 0.20 eV), and the change in the work of separation by 0.05 eV on average (5% of the mean size, and at most 0.39 eV). Harder searches on other potentials found a form over 0.05 eV lower, in the bulk or at the boundary, in none of 40 random cases, and on the faces in 1 of 40. This sort missed its lab check, of segregation energies in metals. Differences between guests' enthalpies in one metal were off by 0.43 eV, or 139% of their measured size. The median of three of our higher-energy boundaries stood for a polycrystal. Ours is the lowest site's energy at 0 K, while a measurement is made hot, and averages over many sites."], "members": [{"member": "Cu", "r²SCAN": -0.35, "PBEsol": -0.32, "RPBE": -0.25}, {"member": "Rh", "r²SCAN": -0.42, "PBEsol": -0.4, "RPBE": -0.4}], "agreement": {"margin": 0.05, "all methods": {"on_each_member's_sign": {"agree": 2, "disagree": 0}, "on_each_pair's_order": {"agree": 1, "disagree": 0}}, "PBEsol against r²SCAN": {"on_each_member's_sign": {"agree": 2, "disagree": 0}, "on_each_pair's_order": {"agree": 1, "disagree": 0}, "mean_difference": 0.025, "mean_absolute_difference_as_percent_of_the_mean_size": 6.5, "mean_absolute_difference_in_changes_between_members_as_percent_of_their_mean_size": 14.3}, "RPBE against r²SCAN": {"on_each_member's_sign": {"agree": 2, "disagree": 0}, "on_each_pair's_order": {"agree": 1, "disagree": 0}, "mean_difference": 0.06, "mean_absolute_difference_as_percent_of_the_mean_size": 15.6, "mean_absolute_difference_in_changes_between_members_as_percent_of_their_mean_size": 114.3}}}, {"quantity": "change in the ideal work of separation, in eV for each guest, when the boundary is parted into two free faces, with the guest in its lowest form on or just under either face", "methods_and_checks": ["r²SCAN relaxations, from a learned potential's search, with the other methods as single points on those structures, scaled to their own lattices. They're at 0 K, with one guest in a small periodic cell. In our tests on 14 cases in metals, twice the area moved the lowest segregation energy by 0.04 eV on average (6% of the mean size, and at most 0.20 eV), and the change in the work of separation by 0.05 eV on average (5% of the mean size, and at most 0.39 eV). Harder searches on other potentials found a form over 0.05 eV lower, in the bulk or at the boundary, in none of 40 random cases, and on the faces in 1 of 40. This sort passed its lab check, of the sign of a guest's effect on cohesion in metals. Most of those measurements are loose, and the size of the change is unchecked."], "members": [{"member": "Cu", "r²SCAN": 0.24, "PBEsol": 0.26, "RPBE": 0.2}, {"member": "Rh", "note": "In r²SCAN, on the faces, the cell without the guest is magnetic, which may be an artefact.", "r²SCAN": -0.38, "PBEsol": -0.42, "RPBE": -0.4}], "agreement": {"margin": 0.05, "all methods": {"on_each_member's_sign": {"agree": 2, "disagree": 0}, "on_each_pair's_order": {"agree": 1, "disagree": 0}}, "PBEsol against r²SCAN": {"on_each_member's_sign": {"agree": 2, "disagree": 0}, "on_each_pair's_order": {"agree": 1, "disagree": 0}, "mean_difference": -0.01, "mean_absolute_difference_as_percent_of_the_mean_size": 9.7, "mean_absolute_difference_in_changes_between_members_as_percent_of_their_mean_size": 9.7}, "RPBE against r²SCAN": {"on_each_member's_sign": {"agree": 2, "disagree": 0}, "on_each_pair's_order": {"agree": 1, "disagree": 0}, "mean_difference": -0.03, "mean_absolute_difference_as_percent_of_the_mean_size": 9.7, "mean_absolute_difference_in_changes_between_members_as_percent_of_their_mean_size": 3.2}}}]}